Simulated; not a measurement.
{"reaction": "Ru(Me-amd)2(CO)2 + AlH3 → RuH(Me-amd)(CO)2 + AlH2(Me-amd)", "what": "Exchange of ligands in the gas: Me-amd on Ru changes places with H on the Al of AlH3.", "abbreviations": {"Me-amd": "N,N'-dimethylacetamidinate, C4H9N2"}, "about": "One reaction of two uncharged molecules in the gas. The first is a precursor for atomic layer or chemical vapour deposition, a fragment of one or the product of its earlier exchanges, and the other a co-reactant, etchant, by-product or radical that it may meet. Such reactions run where doses overlap, and are only analogues of those on a surface. The reaction was listed by rule, so the same pair may react faster in another way, and its molecules may never have been made. Each is taken as a monomer, though some, such as BH3 and many of Al's, dimerise. Formulas show which atoms are joined, and no multiple bonds.", "method": {"program": "PySCF 2.15.1, in Gaussian basis sets with density fitting. Elements beyond Kr have scalar-relativistic core potentials, and lighter ones no relativity.", "search": "The learned potential OrbMol-v2 searched each molecule's shapes, conformers and spins. It sought the path from random guesses with the bonds half made, and by drawing the free molecules together, and followed each saddle down on both sides. Isomers of one complex are taken to interconvert freely.", "structures": "The lowest few forms of each molecule and the lowest path's saddles were relaxed in ωB97X-D3(BJ), in def2-TZVP with def2-SVP on C and H. So were that path's intermediates, and the reactants' complex and the deepest one where the potential binds them by over 34 kJ/mol, in one whole spin. That functional also gave the harmonic vibrations (by finite differences), the dipoles, the Mayer bond orders and the Hirshfeld charges, whose free atoms are spherical, spin-restricted Hartree–Fock ones. A structure that is marked as repeated is ωB97X-V's instead, as are its vibrations.", "energies": "Single points on those structures in def2-TZVPD, with no counterpoise correction. ωB97M-V is the main method, and each molecule has the spin that is lowest in it. Open shells are unrestricted, and so is a singlet saddle, pair's complex or molecule with a partly filled d shell, where ωB97X-D3(BJ) finds that lower. Those states were tested for stability only in that functional, from which the others start. The d⁰ molecules of Cr, Ru and Os were tested too, unless a doubt says otherwise, but are taken as open shells only where all four functionals prefer that by 8 kJ/mol or more, since exact exchange favours it. Other singlet molecules are restricted and untested. r²SCAN has no exact exchange, and usually puts barriers too low. Spin–orbit coupling is left out, but for the levels of free O, OH and halogen atoms, which are from separate first-order PBE0 runs in our DFT code.", "thermal_terms": "Ideal gases at 1 bar, of rigid rotors with unscaled harmonic vibrations, each in one conformer. The entropy of modes under about 100 cm⁻¹ is damped by Grimme's formula. All the methods share these terms.", "rates": "Transition-state theory from the free reactants over each saddle, with Eckart's tunnelling. That is in series with their meeting, as hard spheres 5 Å across, and with the products' parting, by detailed balance with such a meeting (or for a single product, with its falling apart at kT/h). They're forward rates, in the limit of high pressure, with any complex in a steady state. An error of 10 kJ/mol changes one eightfold at 300 °C. The shared entropies' error can be tenfold too, and isn't in the spread."}, "known_errors": ["Against measurements on small molecules, ωB97M-V missed three of our five marks. Its reaction enthalpies are off by 7 kJ/mol on average (8%) in 27 cases with no transition metal, which passed, and by 20 (24%) in 14 with one, which missed. Its 16 rates of abstraction are off threefold on average, which passed. Its 12 other rates are off twentyfold, and their changes between like cases by 106%, which missed. The worst are its only two of transition metals: Ti(NMe2)4 with NH3 is ten million times too slow, for no known reason, and Fe(CO)4 with H2, which changes spin, 20,000 times too fast. Its 20 activation energies are off by 7 kJ/mol (42%), which missed. In that order CCSD(T), which lacks that Ti case, is off by 6%, 16%, elevenfold, eightfold and 21%. Four more cases have no calculated rate. Nearly all the rates are of silanes and germanes, and none is of Mo, W, Ru, Rh or Ir, nor of an exchange between centres, a silylation, an addition to an oxo or a transfer of O.", "In 47 random cases with a rate, most of them small, a separate search from other random starts gave one over ten times higher in 1 (2%), by 300,000 times, and over ten times lower in 2.", "DFT refines only the potential's lowest saddle for a stage, unless that fails. "], "molecules": {"Ru(Me-amd)2(CO)2": {"spin": "singlet", "reacting_bonds": ["Ru–N 2.09 Å, order 0.52; summed over that group's 2 donor atoms, 1.02"], "charges_e": ["Ru +0.42"], "dipole_D": 4.55, "symmetry_number": 2}, "AlH3": {"spin": "singlet", "reacting_bonds": ["Al–H 1.59 Å, order 0.95"], "charges_e": ["Al +0.49"], "dipole_D": 0.0, "symmetry_number": 6}, "RuH(Me-amd)(CO)2": {"repeated": "So it was repeated in ωB97X-V, which gave any structure and vibrations here. ", "spin": "singlet", "reacting_bonds": ["Ru–H 1.54 Å, order 0.95"], "charges_e": ["Ru +0.34"], "dipole_D": 4.01, "symmetry_number": 1}, "AlH2(Me-amd)": {"spin": "singlet", "reacting_bonds": ["Al–N 1.93 Å, order 0.66; summed over that group's 2 donor atoms, 1.31"], "charges_e": ["Al +0.39"], "dipole_D": 4.77, "symmetry_number": 2}}, "reaction_enthalpy_at_298_K_kJ_mol": {"ωB97M-V": -131.7, "PW6B95-D3(BJ)": -135.8, "PBE0-D3(BJ)": -135.9, "r²SCAN-D4": -137.4, "range": "5.7 kJ/mol, 4% of their mean size", "signs": "agree"}, "of_which_zero_point_kJ_mol": 8.5, "reaction_entropy_at_298_K_J_mol_K": 34.2, "ωB97M-V_reaction_free_energy_at_1_bar_kJ_mol": {"100 °C": -145.4, "200 °C": -150.3, "300 °C": -155.4, "400 °C": -160.6}, "paths": [{"whole_spin": "singlet", "tries": 104, "path": "The lowest found. A lower one may exist.", "stages": [{"imaginary_mode_cm-1": "200i", "enthalpy_over_the_free_reactants_at_298_K_kJ_mol": {"ωB97M-V": -89.8, "PW6B95-D3(BJ)": -92.2, "PBE0-D3(BJ)": -91.1, "r²SCAN-D4": -93.2, "range": "3.4 kJ/mol, 4% of their mean size", "signs": "agree"}, "of_which_zero_point_kJ_mol": 13.3, "entropy_at_298_K_J_mol_K": -183.1, "parting": ["Ru–N 2.08 Å, order 0.47; summed over that group's 2 donor atoms, 0.67", "Al–H 1.63 Å, order 0.80"], "forming": ["Ru–H 2.61 Å, order 0.11", "Al–N 1.96 Å, order 0.56"], "other_bonds_between_the_two": ["Ru–Al 3.13 Å, order 0.12"], "charge_on_the_first_reactants_atoms_e": 0.34, "structure_Å": "Ru 0.00 0.00 0.00; C -2.64 1.60 2.23; H -2.80 2.43 1.52; H -3.43 0.85 2.04; H -2.77 2.01 3.24; N -1.31 1.04 2.01; C -1.00 -0.15 2.57; C -1.68 -0.61 3.83; H -1.56 0.16 4.61; H -1.29 -1.56 4.21; H -2.76 -0.73 3.65; N -0.12 -0.84 1.91; C 0.54 -2.04 2.37; H 0.11 -2.93 1.88; H 1.61 -1.99 2.09; H 0.49 -2.17 3.46; C -0.07 2.00 -2.58; H -0.68 2.16 -3.48; H -0.02 2.94 -2.01; H 0.96 1.75 -2.90; N -0.58 0.92 -1.77; C -1.86 0.59 -1.64; C -2.98 1.15 -2.47; H -2.69 1.21 -3.53; H -3.88 0.53 -2.39; H -3.22 2.17 -2.13; N -2.00 -0.26 -0.64; C -3.23 -0.87 -0.20; H -4.05 -0.15 -0.10; H -3.56 -1.68 -0.88; H -3.07 -1.33 0.79; C 1.82 0.53 0.18; O 2.92 0.81 0.20; C 0.52 -1.50 -0.85; O 0.83 -2.47 -1.39; Al 0.06 2.44 1.96; H 0.32 2.57 0.36; H 1.32 1.85 2.76; H -0.66 3.74 2.58"}, {"no_saddle_in_DFT": "The potential has one between an intermediate with both the old and the new bonds and the products' complex. DFT converged no saddle from it.", "electronic_energy_of_the_potentials_saddle_over_the_free_reactants_kJ_mol": {"ωB97M-V": -212.7, "PW6B95-D3(BJ)": -214.1, "PBE0-D3(BJ)": -209.1, "r²SCAN-D4": -207.7, "range": "6.4 kJ/mol, 3% of their mean size", "signs": "agree"}}], "lowest_complexes_found": [{"what": "the products' complex", "enthalpy_over_the_free_reactants_at_298_K_kJ_mol": {"ωB97M-V": -257.1, "PW6B95-D3(BJ)": -243.7, "PBE0-D3(BJ)": -246.9, "r²SCAN-D4": -250.2, "range": "13.4 kJ/mol, 5% of their mean size", "signs": "agree"}, "entropy_at_298_K_J_mol_K": -194.2, "parting": ["Ru–N 2.20 Å, order 0.28; summed over that group's 2 donor atoms, 0.58", "Al–H 3.50 Å, order 0.00"], "forming": ["Ru–H 1.58 Å, order 0.92", "Al–N 1.95 Å, order 0.59"], "other_bonds_between_the_two": ["N–Al 1.89 Å, order 0.77"], "charge_on_the_first_reactants_atoms_e": 0.18}, {"what": "an intermediate with both the old and the new bonds", "enthalpy_over_the_free_reactants_at_298_K_kJ_mol": {"ωB97M-V": -222.4, "PW6B95-D3(BJ)": -218.3, "PBE0-D3(BJ)": -219.2, "r²SCAN-D4": -217.0, "range": "5.4 kJ/mol, 2% of their mean size", "signs": "agree"}, "entropy_at_298_K_J_mol_K": -179.6, "parting": ["Ru–N 2.16 Å, order 0.40", "Al–H 1.73 Å, order 0.40"], "forming": ["Ru–H 1.66 Å, order 0.54", "Al–N 1.89 Å, order 0.76; summed over that group's 2 donor atoms, 0.78"], "other_bonds_between_the_two": ["Ru–Al 2.80 Å, order 0.34"], "charge_on_the_first_reactants_atoms_e": 0.18}, {"what": "the reactants' complex", "enthalpy_over_the_free_reactants_at_298_K_kJ_mol": {"ωB97M-V": -123.8, "PW6B95-D3(BJ)": -119.6, "PBE0-D3(BJ)": -119.7, "r²SCAN-D4": -118.2, "range": "5.6 kJ/mol, 5% of their mean size", "signs": "agree"}, "entropy_at_298_K_J_mol_K": -179.3, "parting": ["Ru–N 2.10 Å, order 0.45; summed over that group's 2 donor atoms, 0.83", "Al–H 1.60 Å, order 0.93"], "forming": ["Ru–H 3.85 Å, order 0.00", "Al–N 2.02 Å, order 0.50"], "charge_on_the_first_reactants_atoms_e": 0.37}]}], "rates": {"°C": [100, 200, 300, 400], "log10_rate_constant_cm3_per_molecule_and_s": {"ωB97M-V": [-9.4, -9.3, -9.3, -9.3], "PW6B95-D3(BJ)": [-9.4, -9.3, -9.3, -9.3], "PBE0-D3(BJ)": [-9.4, -9.3, -9.3, -9.3], "r²SCAN-D4": [-9.4, -9.3, -9.3, -9.3], "range": [0.0, 0.0, 0.0, 0.0]}, "ωB97M-V_log10_chance_per_collision": [0.0, 0.0, 0.0, 0.0], "ωB97M-V_limited_at_300_°C_by": "the reactants' meeting, so this is only a ceiling, and the need to line up can make the real rate far lower", "ωB97M-V_tunnelling_factor_at_the_highest_saddle": [1.0, 1.0, 1.0, 1.0]}, "doubts": ["Some of these results are doubtful; see the notes after them."], "notes_on_the_results": {"doubts": ["A stage of the singlet path has no saddle in DFT, and its rate takes that stage to be no bottleneck.", "Its highest saddle lies below the free reactants in electronic energy, where transition-state theory overstates the rate. No barrier was sought on the way into the complex before it."]}, "run_times": ["search over shapes, conformers and spins, with the learned potential OrbMol-v2 (35 atoms): 506 s on 16 vCPUs (AMD EPYC).", "ωB97X-D3(BJ) relaxations and vibrations, and single points in four functionals, in PySCF (35 atoms): 7,007 s on 32 vCPUs (AMD EPYC).", "search over shapes, conformers and spins, with the learned potential OrbMol-v2, 3 runs (4 to 21 atoms): 13 to 134 s each on 4 vCPUs (AMD EPYC, Intel Xeon).", "ωB97X-D3(BJ) relaxations and vibrations, and single points in four functionals, in PySCF (4 atoms): 15 s on 4 vCPUs (AMD EPYC).", "ωB97X-D3(BJ) relaxations and vibrations, and single points in four functionals, in PySCF (21 atoms): 1,867 s on 16 vCPUs (AMD EPYC).", "ωB97X-D3(BJ) relaxations and vibrations, and single points in four functionals, in PySCF (18 atoms): 663 s on 8 vCPUs (AMD EPYC).", "search for a reaction's path, with the learned potential OrbMol-v2 (39 atoms): 1,282 s on 16 vCPUs (Intel Xeon).", "ωB97X-D3(BJ) saddle search and vibrations, and single points in four functionals, in PySCF, 2 runs (39 atoms): 10,125 to 30,829 s each on 32 vCPUs (AMD EPYC, Intel Xeon).", "ωB97X-D3(BJ) relaxation of a complex, its vibrations, and single points in four functionals, in PySCF, 3 runs (39 atoms): 10,170 to 12,779 s each on 32 vCPUs (AMD EPYC, Intel Xeon).", "ωB97X-V relaxations and vibrations, and single points in four functionals, in PySCF (21 atoms): 2,650 s on 32 vCPUs (AMD EPYC)."]}